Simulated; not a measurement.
{"material": "Pnnm In₄Te₃(100) on P4₂/mnm MgF₂(100)", "family": "junctions of semiconductors and insulators", "design": {"substrate": "MgF2", "film": "In4Te3", "fit": 1}, "method": "One abrupt interface between two stoichiometric slabs in vacuum, at 0 K, with the film strained to the substrate. Indices are on the axes of each space group's standard setting. Each crystal was relaxed beforehand in r²SCAN+rVV10 in VASP. The learned potential PET-MAD ranked its faces and endings, and with D3 chose the arrangement, and but for magnetic metals and some other magnets set the film's thinning and inner displacements and each slab's far face, which DFT holds as they are. r²SCAN+rVV10 in our DFT code (PAW, 480 eV, dipole correction) relaxed up to 6 Å on each side of the interface, and the same atoms of each slab alone, for up to three pairs of endings. The values are those of the pair with the highest work of separation less the cost of its two cuts, which is the potential's less what the bare slabs gain in DFT. Band edges are those of the unstrained bulk crystals in HSE06, plus any spin–orbit shift from r²SCAN in VASP, lined up by the atoms' potentials in each slab's middle, and followed to the interface along any field there.", "check_against_measurements": {"summary": "The valence offsets were compared with published measurements on 103 pairs, whatever face was measured, and the conduction offsets on 40, many of them derived from measured gaps. They were 0.91 and 0.93 eV off (root mean square). Half of the valence offsets were within 0.38 eV, but 19 missed by over 1 eV, and the worst by 3.9 eV. Sorted afterwards, those with a face that is said to be made neutral by a partly filled plane, or with a warning of a field, did no better than predicting no change, and those with a gap of over 6 eV were about 1.2 eV off. The work and the dipole are unchecked. About a fifth of the library was added after this comparison: most of its magnets, ordered alloys and semimetals, every crystal of over 24 atoms, and those with Pr, Nd or a noble gas.", "properties": {"valence offset": {"bar": "missed, with a mean error in a change of 0.92 eV, against a bar of 0.35 and 1.76 for predicting no change", "least_change_taken_as_resolved": "0.95 eV"}, "conduction offset": {"bar": "missed, with a mean error in a change of 0.70 eV, against a bar of 0.35 and 1.42 for predicting no change", "least_change_taken_as_resolved": "0.95 eV"}}}, "warnings": ["Only those faces of In₄Te₃ that have small cells were tried, so it may have one of lower energy.", "Nothing tests how far the two crystals would react in time, or whether this interface could be grown. Other faces, endings or oxygen contents can give very different values."], "substrate": {"formula": "MgF2", "space_group": "P4_2/mnm", "lattice_lengths_A": [4.586, 4.586, 3.027], "face": "(100)", "cells_in_the_ending": 1, "outer_planes_before_relaxing": "F, Mg at 0.9 Å, F at 1.8 Å, F at 2.3 Å", "on_the_relaxed_bare_face": "each element's outermost atom lies at a depth of 0.0 Å for F and 1.0 Å for Mg", "hse06_gap_eV": 9.63, "r2scan_rvv10_gap_without_spin_orbit_coupling_eV": 8.14, "spin_orbit_coupling_included": false, "bare_ionisation_energy_eV": 11.62, "bare_electron_affinity_eV": 1.98}, "film": {"formula": "In4Te3", "space_group": "Pnnm", "lattice_lengths_A": [12.834, 15.778, 4.45], "face": "(100)", "cells_in_the_ending": 1, "outer_planes_before_relaxing": "In₂Te₃, In at 0.7 Å, In at 1.7 Å, In at 2.3 Å", "on_the_relaxed_bare_face": "each element's outermost atom lies at a depth of 0.0 Å for Te and 1.2 Å for In", "note": "The lattice lengths are the unstrained crystal's, and the bare levels the strained film's.", "hse06_gap_eV": 0.47, "r2scan_rvv10_gap_without_spin_orbit_coupling_eV": 0.36, "spin_orbit_coupling_included": true, "bare_ionisation_energy_eV": 5.2, "bare_electron_affinity_eV": 4.73}, "fit": "1 cell of In₄Te₃(100) on 5 of MgF₂(100), with [001] along [010], in 69.4 Å² and 176 atoms; the film is strained by +3.1% and −4.1% in the plane and +0.8% along its normal", "values": {"valence_offset_eV": 6.32, "conduction_offset_eV": -2.85, "work_of_separation_J_per_m2": 0.43, "shortest_distance_across_A": 2.39, "interface_dipole_eV": -0.1, "alignment": "straddling (type I), with the lower conduction edge in In₄Te₃ and the higher valence edge in In₄Te₃"}, "standard_errors": {}, "definitions": {"valence_offset_eV": "The film's valence edge less the substrate's.", "conduction_offset_eV": "The film's conduction edge less the substrate's.", "work_of_separation_J_per_m2": "The energy to part the interface into two relaxed slabs, with the film still strained.", "shortest_distance_across_A": "The shortest distance between an atom of the substrate and one of the film.", "interface_dipole_eV": "How far joining raises the film's levels against the substrate's, from where a common vacuum level puts them."}, "search": ["the learned potential PET-MAD, with D3's dispersion, relaxed 32 placings of 2 pairs of endings, and has a work of separation of 0.44 J/m² for this one", "MgF₂ ends, before relaxing and in one cell of its face, in F, Mg at 0.9 Å, F at 1.8 Å, F at 2.3 Å", "In₄Te₃ ends, before relaxing and in one cell of its face, in In₂Te₃, In at 0.7 Å, In at 1.7 Å, In at 2.3 Å"], "other_endings": ["in the same DFT with In₄Te₃ ending in In, In at 1.0 Å, In₂Te₃ at 1.5 Å, which ranks 0.14 J/m² behind: valence offset +7.19 eV, conduction offset −1.97 eV, dipole +0.07 eV and work of separation 0.28 J/m², with a bare ionisation energy of 4.50 eV for In₄Te₃ and In–F nearest across (its joined cell's furthest atom, of In, moved 1.00 Å; less sure, for a field in a slab)"], "bonding": "shortest distance across 2.39 Å (In–F, the film's atom first); contacts within 1.17 times their covalent radii and 0.7 Å of both atoms' shortest: Te–Mg 2.9 per nm² at 3.04–3.23 Å", "structure": {"cell_A": [[0.0, 4.586, 0.0], [-15.133, 0.0, 0.0], [0.0, 0.0, 57.6]], "symbols": "F Mg F F Mg F F Mg F F Mg F F Mg F F Mg F F Mg F F Mg F F Mg F F Mg F F Mg F F Mg F F Mg F F Mg F F Mg F F Mg F F Mg F F Mg F F Mg F F Mg F F Mg F F Mg F F Mg F F Mg F F Mg F F Mg F F Mg F F Mg F F Mg F F Mg F F Mg F F Mg F F Mg F F Mg F F Mg F F Mg F F Mg F F Mg F F Mg F F Mg F In Te In Te Te In In In In Te Te In Te In In Te In Te Te In In In In Te Te In Te In In Te In Te Te In In In In Te Te In Te In In Te In Te Te In In In In Te Te In Te In", "substrate_atoms": 120, "positions_from_the_learned_potential_A": [[-12.11, 1.64, 6.9], [-10.59, 2.24, 7.88], [-12.11, 3.31, 8.73], [-10.59, 0.95, 9.34], [-12.11, 0.0, 10.22], [-10.59, 3.66, 11.1], [-12.11, 1.37, 11.63], [-10.59, 2.29, 12.53], [-12.11, 3.2, 13.43], [-10.59, 0.9, 13.91], [-12.11, 0.0, 14.82], [-10.59, 3.68, 15.72], [-12.11, 1.39, 16.21], [-10.59, 2.29, 17.11], [-12.11, 3.2, 18.02], [-10.59, 0.9, 18.5], [-12.11, 0.0, 19.41], [-10.6, 3.67, 20.31], [-12.11, 1.35, 20.86], [-10.6, 2.31, 21.72], [-12.13, 3.27, 22.62], [-10.6, 1.03, 23.22], [-12.08, 4.56, 24.1], [-10.55, 3.68, 24.83], [-9.08, 1.64, 6.9], [-7.57, 2.24, 7.88], [-9.08, 3.31, 8.73], [-7.57, 0.95, 9.34], [-9.08, 0.0, 10.22], [-7.57, 3.66, 11.1], [-9.08, 1.37, 11.63], [-7.57, 2.29, 12.53], [-9.08, 3.2, 13.43], [-7.57, 0.9, 13.91], [-9.08, 0.0, 14.82], [-7.57, 3.68, 15.72], [-9.08, 1.39, 16.21], [-7.57, 2.29, 17.11], [-9.08, 3.2, 18.02], [-7.57, 0.9, 18.5], [-9.08, 0.0, 19.41], [-7.55, 3.66, 20.31], [-9.08, 1.35, 20.86], [-7.56, 2.3, 21.72], [-9.06, 3.26, 22.54], [-7.56, 1.02, 23.25], [-9.1, 4.54, 23.96], [-7.65, 3.79, 25.0], [-6.05, 1.64, 6.9], [-4.54, 2.24, 7.88], [-6.05, 3.31, 8.73], [-4.54, 0.95, 9.34], [-6.05, 0.0, 10.22], [-4.54, 3.66, 11.1], [-6.05, 1.37, 11.63], [-4.54, 2.29, 12.53], [-6.05, 3.2, 13.43], [-4.54, 0.9, 13.91], [-6.05, 0.0, 14.82], [-4.54, 3.68, 15.72], [-6.05, 1.39, 16.21], [-4.54, 2.29, 17.11], [-6.05, 3.2, 18.02], [-4.54, 0.9, 18.5], [-6.05, 0.0, 19.41], [-4.55, 3.66, 20.31], [-6.05, 1.35, 20.86], [-4.56, 2.29, 21.71], [-6.05, 3.26, 22.65], [-4.54, 1.02, 23.26], [-6.07, 4.57, 24.13], [-4.4, 3.75, 24.96], [-3.03, 1.64, 6.9], [-1.51, 2.24, 7.88], [-3.03, 3.31, 8.73], [-1.51, 0.95, 9.34], [-3.03, 0.0, 10.22], [-1.51, 3.66, 11.1], [-3.03, 1.37, 11.63], [-1.51, 2.29, 12.53], [-3.03, 3.2, 13.43], [-1.51, 0.9, 13.91], [-3.03, 0.0, 14.82], [-1.51, 3.68, 15.72], [-3.03, 1.39, 16.21], [-1.51, 2.29, 17.11], [-3.03, 3.2, 18.02], [-1.51, 0.9, 18.5], [-3.03, 0.0, 19.41], [-1.51, 3.67, 20.3], [-3.03, 1.34, 20.86], [-1.5, 2.31, 21.68], [-3.04, 3.26, 22.51], [-1.51, 1.04, 23.19], [-2.99, 4.55, 23.91], [-1.55, 3.69, 24.8], [-0.0, 1.64, 6.9], [-13.62, 2.24, 7.88], [-0.0, 3.31, 8.73], [-13.62, 0.95, 9.34], [-0.0, 0.0, 10.22], [-13.62, 3.66, 11.1], [-15.13, 1.37, 11.63], [-13.62, 2.29, 12.53], [0.0, 3.2, 13.43], [-13.62, 0.9, 13.91], [0.0, 0.0, 14.82], [-13.62, 3.68, 15.72], [0.0, 1.39, 16.21], [-13.62, 2.29, 17.11], [0.0, 3.2, 18.02], [-13.62, 0.9, 18.5], [0.0, 0.0, 19.41], [-13.62, 3.66, 20.31], [-15.12, 1.35, 20.86], [-13.61, 2.3, 21.73], [-15.11, 3.27, 22.58], [-13.61, 1.03, 23.3], [-0.03, 4.58, 24.02], [-13.67, 3.85, 25.09], [-12.39, 1.41, 49.52], [-8.72, 3.72, 50.26], [-7.14, 1.44, 49.54], [-13.57, 3.7, 50.7], [-3.38, 3.65, 50.19], [-0.86, 0.69, 49.37], [-4.42, 1.34, 48.79], [-10.0, 1.41, 48.05], [-13.72, 1.51, 46.76], [-11.35, 3.71, 46.48], [-1.11, 3.67, 46.43], [-7.74, 1.41, 46.32], [-6.03, 3.7, 46.22], [-3.06, 1.4, 46.28], [-10.52, 3.72, 43.83], [-13.6, 1.43, 43.73], [-0.2, 3.74, 43.69], [-8.7, 1.41, 43.61], [-3.84, 1.39, 43.51], [-6.23, 3.76, 43.13], [-2.46, 3.66, 42.1], [-12.02, 3.7, 41.46], [-8.26, 3.62, 40.43], [-10.64, 1.4, 40.05], [-5.78, 1.38, 39.96], [-14.28, 3.64, 39.87], [-0.88, 1.37, 39.84], [-3.96, 3.65, 39.73], [-11.52, 1.36, 37.37], [-8.44, 3.65, 37.26], [-6.71, 1.34, 37.22], [-13.35, 3.67, 37.14], [-3.08, 3.69, 37.04], [-0.7, 1.32, 36.67], [-4.45, 1.41, 35.62], [-10.03, 1.39, 35.0], [-13.79, 1.46, 33.96], [-11.4, 3.68, 33.58], [-1.13, 3.7, 33.48], [-7.76, 1.44, 33.4], [-6.03, 3.71, 33.36], [-2.95, 1.43, 33.26], [-10.49, 3.73, 30.89], [-13.59, 1.4, 30.84], [-0.17, 3.66, 30.77], [-8.66, 1.42, 30.68], [-3.8, 1.54, 30.58], [-6.1, 3.92, 30.26], [-2.25, 4.24, 28.99], [-11.79, 3.66, 28.44], [-8.37, 3.33, 27.54], [-10.9, 1.36, 26.91], [-6.05, 1.27, 26.9], [-14.34, 3.68, 27.34], [-0.91, 1.39, 26.88], [-4.35, 3.46, 27.28]], "relaxed_positions_A": [[-12.11, 1.64, 6.9], [-10.59, 2.24, 7.88], [-12.11, 3.31, 8.73], [-10.59, 0.95, 9.34], [-12.11, 0.0, 10.22], [-10.59, 3.66, 11.1], [-12.11, 1.37, 11.63], [-10.59, 2.29, 12.53], [-12.11, 3.2, 13.43], [-10.59, 0.9, 13.91], [-12.11, 0.0, 14.82], [-10.59, 3.68, 15.72], [-12.11, 1.39, 16.21], [-10.59, 2.29, 17.11], [-12.11, 3.2, 18.02], [-10.59, 0.9, 18.5], [-12.11, 0.0, 19.41], [-10.6, 3.66, 20.29], [-12.11, 1.36, 20.85], [-10.6, 2.32, 21.74], [-12.14, 3.28, 22.59], [-10.6, 1.02, 23.21], [-12.09, 4.56, 24.11], [-10.56, 3.63, 24.78], [-9.08, 1.64, 6.9], [-7.57, 2.24, 7.88], [-9.08, 3.31, 8.73], [-7.57, 0.95, 9.34], [-9.08, 0.0, 10.22], [-7.57, 3.66, 11.1], [-9.08, 1.37, 11.63], [-7.57, 2.29, 12.53], [-9.08, 3.2, 13.43], [-7.57, 0.9, 13.91], [-9.08, 0.0, 14.82], [-7.57, 3.68, 15.72], [-9.08, 1.39, 16.21], [-7.57, 2.29, 17.11], [-9.08, 3.2, 18.02], [-7.57, 0.9, 18.5], [-9.08, 0.0, 19.41], [-7.56, 3.66, 20.3], [-9.08, 1.36, 20.84], [-7.56, 2.3, 21.73], [-9.06, 3.27, 22.52], [-7.57, 1.01, 23.23], [-9.1, 4.54, 23.99], [-7.64, 3.78, 24.97], [-6.05, 1.64, 6.9], [-4.54, 2.24, 7.88], [-6.05, 3.31, 8.73], [-4.54, 0.95, 9.34], [-6.05, 0.0, 10.22], [-4.54, 3.66, 11.1], [-6.05, 1.37, 11.63], [-4.54, 2.29, 12.53], [-6.05, 3.2, 13.43], [-4.54, 0.9, 13.91], [-6.05, 0.0, 14.82], [-4.54, 3.68, 15.72], [-6.05, 1.39, 16.21], [-4.54, 2.29, 17.11], [-6.05, 3.2, 18.02], [-4.54, 0.9, 18.5], [-6.05, 0.0, 19.41], [-4.55, 3.66, 20.29], [-6.06, 1.36, 20.85], [-4.56, 2.29, 21.72], [-6.05, 3.26, 22.63], [-4.54, 1.0, 23.23], [-6.07, 4.57, 24.12], [-4.43, 3.77, 24.97], [-3.03, 1.64, 6.9], [-1.51, 2.24, 7.88], [-3.03, 3.31, 8.73], [-1.51, 0.95, 9.34], [-3.03, 0.0, 10.22], [-1.51, 3.66, 11.1], [-3.03, 1.37, 11.63], [-1.51, 2.29, 12.53], [-3.03, 3.2, 13.43], [-1.51, 0.9, 13.91], [-3.03, 0.0, 14.82], [-1.51, 3.68, 15.72], [-3.03, 1.39, 16.21], [-1.51, 2.29, 17.11], [-3.03, 3.2, 18.02], [-1.51, 0.9, 18.5], [-3.03, 0.0, 19.41], [-1.51, 3.66, 20.29], [-3.03, 1.35, 20.84], [-1.5, 2.32, 21.71], [-3.05, 3.26, 22.51], [-1.52, 1.03, 23.18], [-3.0, 4.55, 23.93], [-1.55, 3.66, 24.77], [-0.0, 1.64, 6.9], [-13.62, 2.24, 7.88], [-0.0, 3.31, 8.73], [-13.62, 0.95, 9.34], [-0.0, 0.0, 10.22], [-13.62, 3.66, 11.1], [-15.13, 1.37, 11.63], [-13.62, 2.29, 12.53], [0.0, 3.2, 13.43], [-13.62, 0.9, 13.91], [0.0, 0.0, 14.82], [-13.62, 3.68, 15.72], [0.0, 1.39, 16.21], [-13.62, 2.29, 17.11], [0.0, 3.2, 18.02], [-13.62, 0.9, 18.5], [0.0, 0.0, 19.41], [-13.62, 3.65, 20.29], [-15.13, 1.36, 20.85], [-13.61, 2.3, 21.74], [-15.11, 3.28, 22.57], [-13.62, 1.02, 23.28], [-0.03, 4.57, 24.04], [-13.66, 3.84, 25.07], [-12.35, 1.38, 49.52], [-8.69, 3.69, 50.26], [-7.1, 1.42, 49.54], [-13.53, 3.67, 50.7], [-3.34, 3.62, 50.19], [-0.82, 0.66, 49.37], [-4.38, 1.31, 48.79], [-9.96, 1.38, 48.05], [-13.69, 1.48, 46.76], [-11.31, 3.68, 46.48], [-1.07, 3.64, 46.43], [-7.7, 1.38, 46.32], [-5.99, 3.67, 46.22], [-3.02, 1.37, 46.28], [-10.48, 3.69, 43.83], [-13.56, 1.4, 43.73], [-0.16, 3.71, 43.69], [-8.66, 1.38, 43.61], [-3.8, 1.36, 43.51], [-6.19, 3.73, 43.13], [-2.42, 3.63, 42.1], [-11.98, 3.67, 41.46], [-8.22, 3.59, 40.43], [-10.6, 1.37, 40.05], [-5.74, 1.35, 39.96], [-14.24, 3.61, 39.87], [-0.84, 1.34, 39.84], [-3.92, 3.62, 39.73], [-11.48, 1.33, 37.37], [-8.4, 3.62, 37.26], [-6.67, 1.31, 37.22], [-13.31, 3.64, 37.14], [-3.04, 3.66, 37.04], [-0.66, 1.29, 36.67], [-4.41, 1.38, 35.62], [-9.99, 1.36, 35.0], [-13.75, 1.43, 33.96], [-11.36, 3.65, 33.58], [-1.09, 3.67, 33.48], [-7.72, 1.41, 33.4], [-5.99, 3.68, 33.36], [-2.91, 1.4, 33.26], [-10.47, 3.66, 30.88], [-13.54, 1.36, 30.83], [-0.11, 3.63, 30.79], [-8.63, 1.36, 30.68], [-3.75, 1.5, 30.59], [-6.02, 3.86, 30.29], [-2.24, 4.13, 29.02], [-11.74, 3.67, 28.38], [-8.36, 3.34, 27.68], [-10.86, 1.35, 26.86], [-6.06, 1.34, 26.83], [-14.34, 3.63, 27.39], [-0.88, 1.34, 26.85], [-4.44, 3.58, 27.35]], "largest_force_eV_per_A": 0.013}, "run_times": ["structure search with the learned potential PET-MAD and D3 (176 atoms): 551 s on 16 vCPUs (AMD EPYC).", "r²SCAN+rVV10 potentials and edges of a bulk crystal in our DFT code, 2 runs (6 to 28 atoms): 3 to 22 s each on 16 vCPUs (AMD EPYC, Intel Xeon).", "HSE06 band edges of a bulk crystal in our DFT code (6 atoms): 5 s on 16 vCPUs (Intel Xeon).", "HSE06 band edges of a bulk crystal in our DFT code (28 atoms): 15 s on 60 vCPUs (AMD EPYC).", "r²SCAN+rVV10 relaxation of a slab in our DFT code, 5 runs (56 to 176 atoms): 85 to 1,214 s each on 16 vCPUs (AMD EPYC, Intel Xeon).", "r²SCAN+rVV10 single point of a slab in our DFT code, 5 runs (56 to 176 atoms): 49 to 247 s each on 16 vCPUs (AMD EPYC)."]}